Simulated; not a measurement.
{"series": "W clusters on bare NiAl(110)", "what_changes": "the number of atoms", "about": "These values are gathered from the members' own records, and the series may have further members that aren't given here. A pair of members is compared in the methods that have both. The methods disagree on it if two put it in opposite orders, each by more than any stated margin, and it's otherwise too close to tell if one is within that margin. Signs are counted likewise. A percentage is null where the mean size is within the margin. Agreement between methods doesn't show that they're right.", "quantities": [{"quantity": "binding of the last atom, against a lone adatom, in eV", "methods_and_checks": ["Slab DFT in our DFT code, on the lowest flat and heaped clusters that a search with learned potentials and DFT found. Each semilocal method relaxed those, and any hybrid's or VASP's values are single points. A positive binding is a gain. One that breaks or much stretches a bond of the slab counts as reacted, and is used only where no other was found, or where most clusters react. A cluster is heaped if an atom sits on top of others, or stands over 1.2 Å above one and clearly further from the slab, so an upright one counts. Any other is called flat, and can be tilted, puckered or even three-dimensional. Either may be a saddle. This method missed our own marks against measurements. In r²SCAN+rVV10, dimers' binding on metals had a median error of 47% (0.09 eV; always guessing the measured median gives 34%), too strong in 6 of 14, with the right sign in 10 of 11 changes over 0.1 eV. Lone atoms' binding, nearly all on metals, had a median error of 26% (0.53 eV; always guessing the measured median gives 15%), too strong in 21 of 26, with the right sign in 48 of 62 changes over 0.1 eV. Whether the flat cluster of six is the lower gave the observed wetting in 50 of 59 pairs, and wrongly said 'wets' in 9 and 'does not wet' in 0, while guessing that metals alone are wetted gets 50. No nitride, silica or passivated face was among these. The search can miss a form's lowest cluster, and the slab, its mesh or a sheet's cell can be too small. A search of twice the effort from another seed, on 25 random pairs whose surface mostly stays intact, ended over 0.1 eV lower for 8 of 129 structures and as much higher for 1 (by at most 1.2 eV, or 11% of that one's binding against free atoms). It found 6 forms that the first hadn't, and missed 3. With a denser mesh (and a metal one layer thicker) or a wider sheet, the binding per atom of 12 clusters of four against free atoms moved by at most 0.09 eV (2%). Heaped less flat moved by at most 0.11 eV (10% of its mean size), but for one case whose new search missed the lowest heap, by 2.0 eV."], "members": [{"member": "2 atoms", "r²SCAN+rVV10": 1.6, "RPBE": 1.8}, {"member": "3 atoms", "r²SCAN+rVV10": 2.77, "RPBE": 2.82}, {"member": "4 atoms", "r²SCAN+rVV10": 2.71, "RPBE": 2.62}, {"member": "5 atoms", "note": "Its own record lists doubts.", "r²SCAN+rVV10": 1.7, "RPBE": 1.86}, {"member": "6 atoms", "note": "Its own record lists doubts.", "r²SCAN+rVV10": 2.43, "RPBE": 2.39}], "agreement": {"margin": 0.05, "RPBE against r²SCAN+rVV10": {"on_each_member's_sign": {"agree": 5, "disagree": 0}, "on_each_pair's_order": {"agree": 10, "disagree": 0}, "mean_difference": 0.056, "mean_absolute_difference_as_percent_of_the_mean_size": 4.8, "mean_absolute_difference_in_changes_between_members_as_percent_of_their_mean_size": 23.3}}}, {"quantity": "energy per atom over the bulk metal, in eV", "methods_and_checks": ["Slab DFT in our DFT code, on the lowest flat and heaped clusters that a search with learned potentials and DFT found. Each semilocal method relaxed those, and any hybrid's or VASP's values are single points. A positive binding is a gain. One that breaks or much stretches a bond of the slab counts as reacted, and is used only where no other was found, or where most clusters react. A cluster is heaped if an atom sits on top of others, or stands over 1.2 Å above one and clearly further from the slab, so an upright one counts. Any other is called flat, and can be tilted, puckered or even three-dimensional. Either may be a saddle. This method missed our own marks against measurements. In r²SCAN+rVV10, dimers' binding on metals had a median error of 47% (0.09 eV; always guessing the measured median gives 34%), too strong in 6 of 14, with the right sign in 10 of 11 changes over 0.1 eV. Lone atoms' binding, nearly all on metals, had a median error of 26% (0.53 eV; always guessing the measured median gives 15%), too strong in 21 of 26, with the right sign in 48 of 62 changes over 0.1 eV. Whether the flat cluster of six is the lower gave the observed wetting in 50 of 59 pairs, and wrongly said 'wets' in 9 and 'does not wet' in 0, while guessing that metals alone are wetted gets 50. No nitride, silica or passivated face was among these. The search can miss a form's lowest cluster, and the slab, its mesh or a sheet's cell can be too small. A search of twice the effort from another seed, on 25 random pairs whose surface mostly stays intact, ended over 0.1 eV lower for 8 of 129 structures and as much higher for 1 (by at most 1.2 eV, or 11% of that one's binding against free atoms). It found 6 forms that the first hadn't, and missed 3. With a denser mesh (and a metal one layer thicker) or a wider sheet, the binding per atom of 12 clusters of four against free atoms moved by at most 0.09 eV (2%). Heaped less flat moved by at most 0.11 eV (10% of its mean size), but for one case whose new search missed the lowest heap, by 2.0 eV."], "members": [{"member": "2 atoms", "r²SCAN+rVV10": 3.34, "RPBE": 3.03}, {"member": "3 atoms", "r²SCAN+rVV10": 2.68, "RPBE": 2.38}, {"member": "4 atoms", "r²SCAN+rVV10": 2.37, "RPBE": 2.12}, {"member": "5 atoms", "note": "Its own record lists doubts.", "r²SCAN+rVV10": 2.38, "RPBE": 2.11}, {"member": "6 atoms", "note": "Its own record lists doubts.", "r²SCAN+rVV10": 2.27, "RPBE": 2.01}], "agreement": {"margin": 0.04, "RPBE against r²SCAN+rVV10": {"on_each_member's_sign": {"agree": 5, "disagree": 0}, "on_each_pair's_order": {"agree": 9, "disagree": 0, "too_close_to_tell": 1}, "mean_difference": -0.278, "mean_absolute_difference_as_percent_of_the_mean_size": 10.7, "mean_absolute_difference_in_changes_between_members_as_percent_of_their_mean_size": 6.5}}}, {"quantity": "heaped less flat, for the whole cluster (positive if flat is lower), in eV", "methods_and_checks": ["Slab DFT in our DFT code, on the lowest flat and heaped clusters that a search with learned potentials and DFT found. Each semilocal method relaxed those, and any hybrid's or VASP's values are single points. A positive binding is a gain. One that breaks or much stretches a bond of the slab counts as reacted, and is used only where no other was found, or where most clusters react. A cluster is heaped if an atom sits on top of others, or stands over 1.2 Å above one and clearly further from the slab, so an upright one counts. Any other is called flat, and can be tilted, puckered or even three-dimensional. Either may be a saddle. This method missed our own marks against measurements. In r²SCAN+rVV10, dimers' binding on metals had a median error of 47% (0.09 eV; always guessing the measured median gives 34%), too strong in 6 of 14, with the right sign in 10 of 11 changes over 0.1 eV. Lone atoms' binding, nearly all on metals, had a median error of 26% (0.53 eV; always guessing the measured median gives 15%), too strong in 21 of 26, with the right sign in 48 of 62 changes over 0.1 eV. Whether the flat cluster of six is the lower gave the observed wetting in 50 of 59 pairs, and wrongly said 'wets' in 9 and 'does not wet' in 0, while guessing that metals alone are wetted gets 50. No nitride, silica or passivated face was among these. The search can miss a form's lowest cluster, and the slab, its mesh or a sheet's cell can be too small. A search of twice the effort from another seed, on 25 random pairs whose surface mostly stays intact, ended over 0.1 eV lower for 8 of 129 structures and as much higher for 1 (by at most 1.2 eV, or 11% of that one's binding against free atoms). It found 6 forms that the first hadn't, and missed 3. With a denser mesh (and a metal one layer thicker) or a wider sheet, the binding per atom of 12 clusters of four against free atoms moved by at most 0.09 eV (2%). Heaped less flat moved by at most 0.11 eV (10% of its mean size), but for one case whose new search missed the lowest heap, by 2.0 eV."], "members": [{"member": "4 atoms", "r²SCAN+rVV10": 1.67, "RPBE": 1.23}, {"member": "5 atoms", "note": "Its own record lists doubts.", "r²SCAN+rVV10": -0.44, "RPBE": -0.56}, {"member": "6 atoms", "note": "Its own record lists doubts.", "r²SCAN+rVV10": 0.12, "RPBE": -0.03}], "agreement": {"margin": 0.05, "RPBE against r²SCAN+rVV10": {"on_each_member's_sign": {"agree": 2, "disagree": 0, "too_close_to_tell": 1}, "on_each_pair's_order": {"agree": 3, "disagree": 0}, "mean_difference": -0.237, "mean_absolute_difference_as_percent_of_the_mean_size": 31.8, "mean_absolute_difference_in_changes_between_members_as_percent_of_their_mean_size": 15.2}}}]}